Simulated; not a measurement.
{"formula": "Ba7Ga(BO3)6", "space_group": "R-3", "property": "Bader charges", "method": {"name": "r²SCAN, with Bader's analysis of the density", "program": "our DFT code", "known_error": "In our tests on over 100 crystals, our DFT code's and VASP's mean charges of an element differed by 0.01 e in the median, and by about 0.3 e at most, in perchlorates, where our DFT code's match a calculation with all the electrons."}, "notes": ["A Bader charge is not an oxidation state: in a salt it's usually smaller, and in an alloy it also counts how the atoms share the space.", "Our own script averages the atoms' charges, and gives any maximum of the density on a bond between two like atoms of a non-metal or metalloid to those atoms.", "Electrons between the atoms, as in an electride, count as an atom's unless the density has a maximum there.", "The remaining notes are on the crystal's structure and ground state.", "Without a U, r²SCAN can turn an insulating oxide or halide with moments into a metal.", "r²SCAN can give a metal moments that are too large, or that the real one lacks, and can choose the wrong order."], "caution": "The crystal's structure or ground state is in some doubt; see the notes after the results.", "structure": {"cell": {"a": 13.039, "c": 9.58}, "sites": [["Ba", "3a", 0, 0, 0], ["Ba", "18f", 0.042, 0.4711, 0.2999], ["Ga", "3b", 0, 0, 0.5], ["B", "18f", 0.0582, 0.19, 0.2551], ["O", "18f", 0.0069, 0.2529, 0.2062], ["O", "18f", 0.0359, 0.1463, 0.3913], ["O", "18f", 0.0388, 0.8647, 0.1728]], "relaxed_in": "r²SCAN", "starting_structure": "a guess, made by putting other elements into another crystal's structure, and relaxing or resizing it with learned potentials"}, "values": {"mean_charges_e": {"Ba": 1.63, "Ga": 2.06, "B": 2.39, "O": -1.55}, "mean_basin_volumes_Å3": {"Ba": 24.0, "Ga": 7.2, "B": 1.6, "O": 15.8}}, "ground_state": {"method": "r²SCAN", "program": "our DFT code", "energy_above_hull_meV_per_atom": 10, "magnetic_order": "ferromagnetic", "kind_of_order_is_decided_in_this_method": false}, "notes_on_the_results": {"notes": ["The remaining notes are on the crystal's structure and ground state.", "The magnetic order is undecided, since no order with opposed spins was tried.", "The ground state's Fermi level lies less than 0.1 eV below a gap of about 4.8 eV, with 1 hole between them for every 32 atoms. A functional without exact exchange, or a high symmetry, can spread out a carrier that the real crystal traps."]}, "run_times": {"this_property": ["Our DFT code, r²SCAN single point with Bader charges (32 atoms, 6×6×6 k-mesh, spin-polarised): 89 s on 16 vCPUs (AMD EPYC)."]}}